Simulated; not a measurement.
{"subject": "Segregation of F to the Σ9 (114)[1-10] symmetric tilt boundary of W (bcc)", "series": ["Guests at the Σ9 (114)[1-10] symmetric tilt boundary of W (bcc), in which the guest changes", "F at the grain boundaries of W (bcc), in which the boundary changes", "F at the Σ9 (114)[1-10] symmetric tilt boundary of bcc metals, in which the host changes"], "method": "Plane-wave PAW r²SCAN, at a cutoff of 570 eV, with no spin–orbit coupling, zero-point energy or entropy. The periodic cell has 136 sites and one guest for every 0.85 nm² of the boundary, 9.0 Å from its images. Its size is fixed, and its second boundary, whose atoms are held, is 13.0 Å away. The learned potential PET-MAD proposed forms at the boundary from 68 starts. r²SCAN relaxed 6 of those forms, mostly the likeliest to be lowest. The perfect crystal, in a cell of 128 sites, was searched likewise. The starts had the guest both on sites and in holes, and an atom that it replaces goes to the perfect crystal. A guest beside a vacancy wasn't tried, and a large one may lie lower there. Relaxations ran to 0.015 eV/Å, looser than the program's default, on 4 k-points with a Gaussian smearing of 0.25 eV. Each energy is a single point on 24 k-points, at a smearing of 0.15 eV, with a search for lower electronic states, extrapolated to no smearing. In those the program solves a few k-points and interpolates to the rest, which isn't its default, and the search's trials take a coarser mesh. The other cells' meshes are about as dense. The other methods are such single points on r²SCAN's lowest structures, scaled to their own volume of W: PBEsol (510 eV, lengths × 0.9952) and RPBE (510 eV, lengths × 1.0091). Neighbours are an element's atoms up to 1.25 times as far as its nearest. A segregation energy is a form's energy less that of the guest's lowest form in the perfect crystal, so a negative one means that the boundary binds it. Whether the guest would dissolve or precipitate isn't tested.", "known_errors": "In our tests on 14 cases in metals, twice the area moved the lowest segregation energy by 0.04 eV on average (6% of the mean size, and at most 0.20 eV), and the change in the work of separation by 0.05 eV on average (5% of the mean size, and at most 0.39 eV). Harder searches on other potentials found a form over 0.05 eV lower, in the bulk or at the boundary, in none of 40 random cases, and on the faces in 1 of 40.", "lab_check": "This sort missed its lab check, of segregation energies in metals. Differences between guests' enthalpies in one metal were off by 0.43 eV, or 139% of their measured size. The median of three of our higher-energy boundaries stood for a polycrystal. Ours is the lowest site's energy at 0 K, while a measurement is made hot, and averages over many sites.", "clean_boundary": {"method": "r²SCAN", "crystal": "bcc", "sigma": 9, "disorientation_deg": 38.94, "energy_J_m2": 2.654, "excess_volume_A": 0.35, "work_of_separation_J_m2": 5.47, "roomiest_hole_radius_A": 2.22, "roomiest_hole_radius_in_the_bulk_A": 1.77, "repeat_in_coincidence_cells": 1, "found_by": "A search of 4,197 trials on interatomic potentials, ranked by the learned PET-MAD, varied the grains' slide, the boundary's number of atoms and its repeat, at the crystal's composition. r²SCAN relaxed the lowest candidates, and this is the lowest of those that ended soundly, or the simplest that ties with it."}, "in_the_perfect_crystal": [{"form": "in place of W", "r²SCAN": {"site_without_the_guest": {"neighbours": "14 W at a mean 2.92 Å", "Voronoi_volume_A3": 15.9}, "guest_off_that_site_A": 1.06, "guest_to_neighbours_A": {"W": [2.19, 2.34, 2.34, 2.34, 2.34]}, "guest_Voronoi_volume_A3": 14.9, "largest_move_of_the_host_A": 0.08, "guest_Bader_charge_e": -0.79}}, {"form": "interstitial", "r²SCAN": {"nearest_site_of_the_clean_cell_A": 1.77, "guest_to_neighbours_A": {"W": [2.01, 2.01, 2.02, 2.02]}, "guest_Voronoi_volume_A3": 10.8, "largest_move_of_the_host_A": 0.25, "guest_Bader_charge_e": -0.84, "above_the_lowest_eV": 0.59}}], "at_the_boundary": [{"form": "interstitial, on the plane", "such_places_per_nm2": 9.39, "r²SCAN": {"nearest_site_of_the_clean_cell_A": 1.42, "guest_to_neighbours_A": {"W": [2.13, 2.2, 2.33, 2.34]}, "guest_Voronoi_volume_A3": 14.2, "largest_move_of_the_host_A": 0.79, "guest_Bader_charge_e": -0.82, "segregation_energy_eV": -3.48}}, {"form": "interstitial, 1.0 Å from the plane", "such_places_per_nm2": 9.39, "r²SCAN": {"nearest_site_of_the_clean_cell_A": 1.75, "guest_to_neighbours_A": {"W": [2.11, 2.14, 2.16, 2.26]}, "guest_Voronoi_volume_A3": 13.6, "largest_move_of_the_host_A": 0.41, "guest_Bader_charge_e": -0.82, "segregation_energy_eV": -3.12}}, {"form": "interstitial, 1.1 Å from the plane", "such_places_per_nm2": 9.39, "r²SCAN": {"nearest_site_of_the_clean_cell_A": 1.36, "guest_to_neighbours_A": {"W": [2.12, 2.14, 2.15, 2.26, 2.61]}, "guest_Voronoi_volume_A3": 13.5, "largest_move_of_the_host_A": 0.96, "guest_Bader_charge_e": -0.82, "segregation_energy_eV": -2.99}}, {"form": "interstitial, 0.7 Å from the plane", "such_places_per_nm2": 9.39, "r²SCAN": {"nearest_site_of_the_clean_cell_A": 1.56, "guest_to_neighbours_A": {"W": [2.04, 2.05, 2.14, 2.5]}, "guest_Voronoi_volume_A3": 14.0, "largest_move_of_the_host_A": 0.5, "guest_Bader_charge_e": -0.81, "segregation_energy_eV": -2.94}}, {"form": "in place of W, 1.2 Å from the plane", "such_places_per_nm2": 4.69, "r²SCAN": {"site_without_the_guest": {"neighbours": "11 W at a mean 2.90 Å", "Voronoi_volume_A3": 17.3}, "guest_off_that_site_A": 0.86, "guest_to_neighbours_A": {"W": [2.08, 2.12]}, "guest_Voronoi_volume_A3": 17.6, "largest_move_of_the_host_A": 0.22, "guest_Bader_charge_e": -0.79, "segregation_energy_eV": -2.44}}], "lowest_form": {"segregation_energy_eV": {"r²SCAN": -3.48, "PBEsol": -3.27, "RPBE": -3.13}, "agreement": "The methods agree on the sign. In r²SCAN, PBEsol and RPBE the boundary binds the guest. They span 0.35 eV, or 10% of the largest."}, "cohesion": {"method": "The cell is parted at the weakest cut that was found for the clean boundary (others may be as weak) by 13 Å of vacuum, with a dipole correction, and relaxed. The change in the work of separation is the guest's energy on the faces less that in its lowest form at the boundary (Rice and Wang's measure), so a positive one strengthens it and a negative one embrittles it. This is ideal brittle parting, with no plasticity, and it matters only as far as the guest gathers there. r²SCAN relaxed 5 of the potential's forms on the faces.", "lab_check": "This sort passed its lab check, of the sign of a guest's effect on cohesion in metals. Most of those measurements are loose, and the size of the change is unchecked.", "with_the_guest_in_its_lowest_form_on_or_just_under_either_face": {"form": "added, 2.0 Å beyond the outermost plane of a face", "r²SCAN": {"guest_to_neighbours_A": {"W": [1.88]}, "largest_move_of_the_host_A": 0.12, "guest_Bader_charge_e": -0.68, "change_in_work_function_eV": 0.38, "segregation_energy_eV": -7.3}, "change_in_work_of_separation_eV_per_guest": {"r²SCAN": -3.82, "PBEsol": -3.74, "RPBE": -4.03}, "at_this_coverage": {"r²SCAN": {"J_m2": -0.72, "percent_of_the_clean_work": -13.1}}, "agreement": "The methods agree on the sign. In r²SCAN, PBEsol and RPBE it lowers the work of separation of the boundary. They span 0.29 eV, or 7% of the largest."}, "with_the_guest_left_where_that_cut_finds_it": {"form": "added, 2.0 Å beyond the outermost plane of a face", "r²SCAN": {"guest_to_neighbours_A": {"W": [1.88]}, "largest_move_of_the_host_A": 0.12, "guest_Bader_charge_e": -0.68, "change_in_work_function_eV": 0.39, "segregation_energy_eV": -7.29}, "change_in_work_of_separation_eV_per_guest": {"r²SCAN": -3.8, "PBEsol": -3.72, "RPBE": -4.01}, "at_this_coverage": {"r²SCAN": {"J_m2": -0.71, "percent_of_the_clean_work": -13.1}}, "agreement": "The methods agree on the sign. In r²SCAN, PBEsol and RPBE it lowers the work of this parting, which isn't the easiest. They span 0.29 eV, or 7% of the largest."}}, "structure": {"about": "The lowest form at the boundary, relaxed in r²SCAN, in Å, from the guest outwards. The boundary is normal to z.", "cell": [[8.963, 0.0, 0.0], [0.0, 9.507, 0.0], [0.0, 0.0, 26.092]], "atoms": "F 0.00 0.00 0.00; W -2.12 -0.22 0.01; W 0.94 1.99 0.00; W 0.89 0.33 2.13; W 0.88 0.38 -2.14; W 0.89 -2.28 -1.41; W 0.89 -2.31 1.40; W -1.36 -2.83 -0.01; W -1.37 2.52 1.41; W -1.38 2.60 -1.37; W 3.31 -0.18 0.23; W -1.39 -1.69 -2.77; W -1.37 -1.73 2.79; W -1.39 0.95 -3.51; W -1.38 0.88 3.55; W -3.60 1.99 0.00; W 3.10 -2.83 -0.02; W 3.10 2.49 1.40; W 0.87 3.01 2.82; W 0.86 3.08 -2.78; W -3.65 0.35 2.13; W 3.09 2.57 -1.38; W -3.68 0.39 -2.11; W 3.11 -1.68 -2.79; W -3.64 -2.25 -1.38; W -3.63 -2.30 1.41; W 0.86 -1.15 -4.30; W 3.11 -1.74 2.81; W 0.87 -1.21 4.32; W 0.87 4.58 0.31; W 3.08 0.95 -3.54; W 3.10 0.88 3.56; W -1.38 -4.38 -2.09; W -1.38 -4.43 2.08; W 0.86 -3.81 -3.55; W 0.86 1.42 5.06; W 0.85 1.49 -5.04; W 0.87 -3.87 3.55; W -3.62 3.02 2.83; W -3.63 3.08 -2.78; W -3.63 -1.15 -4.30; W -1.37 3.54 4.33; W 3.10 -4.38 -2.11; W -3.62 -1.22 4.33; W -1.38 3.61 -4.30; W 3.11 -4.43 2.09; W -3.61 4.67 0.35; W -1.39 -0.63 -5.77; W -1.38 -0.70 5.79; W -1.38 -3.26 -5.04; W -1.37 -3.34 5.05; W -3.63 -3.82 -3.56; W -3.61 1.42 5.07; W -3.62 1.49 -5.05; W 3.10 3.54 4.32; W -3.62 -3.88 3.57; W 3.09 3.61 -4.31; W 3.10 -0.64 -5.78; W 3.10 -0.70 5.80; W 3.10 -3.27 -5.05; W 3.10 -3.34 5.05; W -1.39 2.01 -6.52; W -1.38 1.94 6.55; W 0.86 4.05 5.80; W 0.86 -2.74 -6.53; W 0.85 4.12 -5.78; W 0.86 -2.82 6.55; W 0.86 -0.10 -7.27; W 0.86 -0.17 7.30; W 3.10 2.01 -6.52; W 3.11 1.94 6.55; W -3.62 4.05 5.80; W -3.62 -2.74 -6.52; W -3.62 4.12 -5.78; W -3.62 -2.81 6.55; W -3.62 -0.10 -7.27; W -3.62 -0.17 7.30; W -1.38 -2.22 -8.02; W 0.86 2.46 8.03; W 0.86 2.54 -8.02; W -1.38 -2.29 8.03; W -1.38 4.58 7.30; W -1.38 4.65 -7.28; W -1.38 0.41 -8.75; W -1.38 0.34 8.77; W 3.10 -2.22 -8.02; W 3.10 -2.29 8.03; W -3.62 2.46 8.04; W 3.10 4.58 7.29; W -3.62 2.54 -8.03; W 3.10 4.65 -7.28; W 3.10 0.41 -8.75; W 3.10 0.34 8.77; W 0.86 -1.68 -9.51; W 0.86 -1.75 9.53; W 0.86 -4.34 -8.75; W 0.86 -4.42 8.77; W -1.38 3.07 -9.51; W -1.38 3.00 9.54; W -3.62 -1.68 -9.51; W 0.86 0.94 -10.25; W -3.62 -1.76 9.53; W 0.86 0.86 10.30; W -3.62 -4.34 -8.75; W 3.10 3.07 -9.51; W -3.62 -4.42 8.77; W 3.10 3.00 9.54; W -3.62 0.94 -10.25; W -3.62 0.86 10.30; W -1.38 -3.81 -10.25; W -1.38 -3.89 10.30; W -1.38 -1.18 10.97; W -1.38 -1.12 -10.99; W 3.10 -3.81 -10.25; W 3.10 -3.89 10.30; W 3.10 -1.18 10.97; W 3.10 -1.12 -10.99; W 0.86 3.57 10.97; W 0.86 3.64 -10.99; W -1.38 1.48 -11.66; W -1.38 1.40 11.68; W -3.62 3.58 10.97; W -3.62 3.64 -11.00; W 0.86 -3.27 -11.66; W 3.10 1.48 -11.66; W 3.10 1.40 11.68; W 0.86 -3.36 11.68; W -3.62 -3.27 -11.66; W -3.62 -3.36 11.68; W 0.86 -0.65 -12.75; W 0.86 2.01 13.04; W -3.62 -0.65 -12.75; W -1.38 -2.74 13.04; W -1.38 4.10 -12.75; W 3.10 -2.74 13.04; W -3.62 2.01 13.04; W 3.10 4.10 -12.75"}, "run_times": ["relaxations with the learned potential PET-MAD, which propose the guest's sites, 4 runs (128 to 136 atoms): 52 to 315 s each on 16 vCPUs (AMD EPYC, Intel Xeon).", "r²SCAN relaxation, 4 runs (128 to 129 atoms): 159 to 517 s each on 8 vCPUs (AMD EPYC).", "r²SCAN single point, with a search for lower electronic states, in the DFT code (128 atoms): 39 s on one H200.", "r²SCAN single point, with a search for lower electronic states, in the DFT code, 8 runs (128 to 137 atoms): 396 to 2,384 s each on 16 vCPUs (AMD EPYC, Intel Xeon).", "PBEsol stresses of the perfect crystal, for its lattice, in the DFT code (1 atoms): 4 s on 16 vCPUs (AMD EPYC).", "PBEsol single point, with a search for lower electronic states, in the DFT code, 2 runs (128 atoms): 17 to 18 s each on one H200.", "RPBE stresses of the perfect crystal, for its lattice, in the DFT code (1 atoms): 5 s on 16 vCPUs (AMD EPYC).", "RPBE single point, with a search for lower electronic states, in the DFT code, 2 runs (128 atoms): 18 s each on one H200.", "r²SCAN relaxation, 11 runs (136 to 137 atoms): 255 to 635 s each on 16 vCPUs (AMD EPYC, Intel Xeon).", "PBEsol single point, with a search for lower electronic states, in the DFT code, 5 runs (136 to 137 atoms): 25 to 64 s each on one H100.", "RPBE single point, with a search for lower electronic states, in the DFT code, 5 runs (136 to 137 atoms): 24 to 46 s each on one H100.", "r²SCAN relaxation, 8 runs (135 to 137 atoms): 19 to 35 s each on one H100.", "r²SCAN single point, with a search for lower electronic states, in the DFT code, 3 runs (136 to 137 atoms): 145 to 318 s each on one H100."]}